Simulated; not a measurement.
{"series": "added HX (0.8 per nm²), on bare amorphous HfO₂", "what_changes": "the halogen X", "about": "These values are gathered from the members' own records, and the series may have further members that aren't given here. A pair of members is compared in the methods that have both. The methods disagree on it if two put it in opposite orders, each by more than any stated margin, and it's otherwise too close to tell if one is within that margin. Signs are counted likewise. A percentage is null where the mean size is within the margin. Agreement between methods doesn't show that they're right.", "quantities": [{"quantity": "the mean energy of HX(g) → HX(surface, split or whole), in eV", "methods_and_checks": ["r²SCAN+rVV10, on the lowest structures that a search on learned potentials and DFT's relaxations found. A mean or a change counts from the starting surface. RPBE, rev-vdW-DF2 and HSE06 are single points on the r²SCAN+rVV10 structures and lattice, and of those only rev-vdW-DF2 has dispersion. The cell keeps the untreated lattice, so a modified layer can be strained. Energies have no zero-point, thermal or spin–orbit terms, and none is a barrier. These values haven't been checked against measurements."], "members": [{"member": "F", "note": "The added atoms lie on the surface, and break none of its back bonds. Still whole: 0 of the 1 HF.", "r²SCAN+rVV10": -2.87, "RPBE": -2.1, "rev-vdW-DF2": -2.58, "HSE06": -2.62}, {"member": "Cl", "note": "The added atoms lie on the surface, and break none of its back bonds. Still whole: 0 of the 1 HCl.", "r²SCAN+rVV10": -2.74, "RPBE": -1.83, "rev-vdW-DF2": -2.42, "HSE06": -2.46}, {"member": "Br", "note": "The added atoms lie on the surface, and break none of its back bonds. Still whole: 0 of the 1 HBr.", "r²SCAN+rVV10": -2.78, "RPBE": -1.82, "rev-vdW-DF2": -2.44, "HSE06": -2.47}], "agreement": {"margin": 0.03, "all methods": {"on_each_member's_sign": {"agree": 3, "disagree": 0}, "on_each_pair's_order": {"agree": 2, "disagree": 0, "too_close_to_tell": 1}}, "RPBE against r²SCAN+rVV10": {"on_each_member's_sign": {"agree": 3, "disagree": 0}, "on_each_pair's_order": {"agree": 2, "disagree": 0, "too_close_to_tell": 1}, "mean_difference": 0.88, "mean_absolute_difference_as_percent_of_the_mean_size": 31.5, "mean_absolute_difference_in_changes_between_members_as_percent_of_their_mean_size": 146.2}, "rev-vdW-DF2 against r²SCAN+rVV10": {"on_each_member's_sign": {"agree": 3, "disagree": 0}, "on_each_pair's_order": {"agree": 2, "disagree": 0, "too_close_to_tell": 1}, "mean_difference": 0.317, "mean_absolute_difference_as_percent_of_the_mean_size": 11.3, "mean_absolute_difference_in_changes_between_members_as_percent_of_their_mean_size": 38.5}, "HSE06 against r²SCAN+rVV10": {"on_each_member's_sign": {"agree": 3, "disagree": 0}, "on_each_pair's_order": {"agree": 2, "disagree": 0, "too_close_to_tell": 1}, "mean_difference": 0.28, "mean_absolute_difference_as_percent_of_the_mean_size": 10.0, "mean_absolute_difference_in_changes_between_members_as_percent_of_their_mean_size": 46.2}}}, {"quantity": "the rise of the vacuum level over the slab's inside, in eV", "methods_and_checks": ["r²SCAN+rVV10, on the lowest structures that a search on learned potentials and DFT's relaxations found. A mean or a change counts from the starting surface. RPBE, rev-vdW-DF2 and HSE06 are single points on the r²SCAN+rVV10 structures and lattice, and of those only rev-vdW-DF2 has dispersion. The cell keeps the untreated lattice, so a modified layer can be strained. Energies have no zero-point, thermal or spin–orbit terms, and none is a barrier. These values haven't been checked against measurements."], "members": [{"member": "F", "r²SCAN+rVV10": -0.05, "RPBE": -0.05, "rev-vdW-DF2": -0.07, "HSE06": -0.04}, {"member": "Cl", "r²SCAN+rVV10": 0.08, "RPBE": 0.09, "rev-vdW-DF2": 0.06, "HSE06": 0.09}, {"member": "Br", "r²SCAN+rVV10": 0.13, "RPBE": 0.14, "rev-vdW-DF2": 0.1, "HSE06": 0.14}], "agreement": {"margin": 0.03, "all methods": {"on_each_member's_sign": {"agree": 3, "disagree": 0}, "on_each_pair's_order": {"agree": 3, "disagree": 0}}, "RPBE against r²SCAN+rVV10": {"on_each_member's_sign": {"agree": 3, "disagree": 0}, "on_each_pair's_order": {"agree": 3, "disagree": 0}, "mean_difference": 0.00667, "mean_absolute_difference_as_percent_of_the_mean_size": 7.7, "mean_absolute_difference_in_changes_between_members_as_percent_of_their_mean_size": 5.6}, "rev-vdW-DF2 against r²SCAN+rVV10": {"on_each_member's_sign": {"agree": 3, "disagree": 0}, "on_each_pair's_order": {"agree": 3, "disagree": 0}, "mean_difference": -0.0233, "mean_absolute_difference_as_percent_of_the_mean_size": 26.9, "mean_absolute_difference_in_changes_between_members_as_percent_of_their_mean_size": 5.6}, "HSE06 against r²SCAN+rVV10": {"on_each_member's_sign": {"agree": 3, "disagree": 0}, "on_each_pair's_order": {"agree": 3, "disagree": 0}, "mean_difference": 0.01, "mean_absolute_difference_as_percent_of_the_mean_size": 11.5, "mean_absolute_difference_in_changes_between_members_as_percent_of_their_mean_size": 0.0}}}]}